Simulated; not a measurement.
{"formula": "Cs2NaAlH6", "space_group": "R-3m", "property": "orbital make-up of the electronic states", "method": {"name": "r²SCAN, with Löwdin's projections of the states", "program": "our DFT code", "known_error": "In our tests on 61 crystals, our DFT code and VASP agreed within 0.05 eV on a centre and 1 point on a share nine times in ten, but another choice of orbitals often changes a share by 10 to 60% of itself, and typically moves a centre by 0.1 eV, or by 0.3 for an early metal's d and 0.7 for a metal's p."}, "notes": ["Our DFT code projects the states on free atoms' orbitals, made orthogonal by Löwdin's method, and our own script averages over energy, so counts and shares are approximate.", "A shell's centre is the mean energy of the middle 80% of its filled states, over all its element's atoms, and its marks are the means around their 10% and 90% points. Its count includes its share of the bonds, so a formally empty shell has one too.", "Energies are from the valence-band top, and states are counted down to −12 eV, or −17 for Cs 5p and Al 3p. A shell may have gaps between its marks, so its centre is a mean and needn't be a level. Weight in a distant band can pull a mark far out, and the centre too.", "The shares of the highest filled and the lowest empty state are means over any states that are degenerate with them. Those within 0.3 eV can differ, since a flatter band nearby can outweigh that state.", "The empty d shell of Cs isn't projected on, so the other atoms' shares take in part of that weight.", "These states are calculated without spin–orbit coupling, which would split Cs 5p.", "The remaining notes are on the crystal's structure and ground state.", "The gap in r²SCAN is typically 20 to 30% too narrow, by our tests."], "caution": "Some of these results are doubtful; see the notes after them.", "structure": {"cell": {"a": 6.147, "c": 29.805}, "sites": [["Cs", "6c", 0, 0, 0.1285], ["Cs", "6c", 0, 0, 0.2838], ["Na", "6c", 0, 0, 0.4042], ["Al", "3a", 0, 0, 0], ["Al", "3b", 0, 0, 0.5], ["H", "18h", 0.1342, 0.8658, 0.4649], ["H", "18h", 0.1383, 0.8617, 0.034]], "relaxed_in": "r²SCAN", "starting_structure": "a guess, made by putting other elements into another crystal's structure, and relaxing or resizing it with learned potentials"}, "values": {"filled_shells": {"Cs 5p": {"electrons_per_atom": 6.0, "centre_eV": -7.76, "lower_mark_eV": -8.3, "upper_mark_eV": -6.7}, "Al 3p": {"electrons_per_atom": 2.2, "centre_eV": -2.2, "lower_mark_eV": -4.5, "upper_mark_eV": -1.8}, "H 1s": {"electrons_per_atom": 1.4, "centre_eV": -1.61, "lower_mark_eV": -5.0, "upper_mark_eV": -0.2}}, "shares_within_0.3_eV_of_the_valence_band_top_percent": {"H 1s": 94, "the rest": 6}, "shares_within_0.3_eV_of_the_conduction_band_bottom_percent": {"H 1s": 1, "Al 3p": 1, "the rest": 98}, "shares_of_the_highest_filled_state_percent": {"H 1s": 98, "the rest": 2}, "shares_of_the_lowest_empty_state_percent": {"the rest": 100}}, "ground_state": {"method": "r²SCAN", "program": "our DFT code", "energy_above_hull_meV_per_atom": 0, "magnetic_order": "none"}, "notes_on_the_results": {"notes": ["The highest energy at which Cs 5p holds most of the states is −7.22 eV, and the next band begins 1.35 eV above that.", "The rest of the states lies in shells that aren't named, such as most elements' outer s, or in no orbital, as between the atoms. At the conduction-band bottom it is so large that the named shells are a poor description. Most metals' empty p shells aren't projected on, so their neighbours' counts and shares take in part of that weight.", "The remaining notes are on the crystal's structure and ground state.", "Learned potentials relaxed some other structures of this formula and put them higher, and DFT didn't calculate them, so one may still be lower."]}, "run_times": {"this_property": ["Our DFT code, r²SCAN single point with density of states (20 atoms, 5×5×5 k-mesh, 11×11×11 k-mesh for the density of states): 26 s on 16 vCPUs (Intel Xeon)."]}}